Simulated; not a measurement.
{"material": "F-43m GaN(100) on Fm-3m LiF(100)", "family": "junctions of semiconductors and insulators", "design": {"substrate": "LiF", "film": "GaN F-43m", "fit": 1}, "method": "One abrupt interface between two stoichiometric slabs in vacuum, at 0 K, with the film strained to the substrate. Indices are on the axes of each space group's standard setting. Each crystal was relaxed beforehand in r²SCAN+rVV10 in VASP. The learned potential PET-MAD ranked its faces and endings, and with D3 chose the arrangement, and but for magnetic metals and some other magnets set the film's thinning and inner displacements and each slab's far face, which DFT holds as they are. r²SCAN+rVV10 in our DFT code (PAW, 480 eV, dipole correction) relaxed up to 6 Å on each side of the interface, and the same atoms of each slab alone, for up to three pairs of endings. The values are those of the pair with the highest work of separation less the cost of its two cuts, which is the potential's less what the bare slabs gain in DFT. Band edges are those of the unstrained bulk crystals in HSE06, plus any spin–orbit shift from r²SCAN in VASP, lined up by the atoms' potentials in each slab's middle, and followed to the interface along any field there.", "check_against_measurements": {"summary": "The valence offsets were compared with published measurements on 103 pairs, whatever face was measured, and the conduction offsets on 40, many of them derived from measured gaps. They were 0.91 and 0.93 eV off (root mean square). Half of the valence offsets were within 0.38 eV, but 19 missed by over 1 eV, and the worst by 3.9 eV. Sorted afterwards, those with a face that is said to be made neutral by a partly filled plane, or with a warning of a field, did no better than predicting no change, and those with a gap of over 6 eV were about 1.2 eV off. The work and the dipole are unchecked. About a fifth of the library was added after this comparison: most of its magnets, ordered alloys and semimetals, every crystal of over 24 atoms, and those with Pr, Nd or a noble gas.", "properties": {"valence offset": {"bar": "missed, with a mean error in a change of 0.92 eV, against a bar of 0.35 and 1.76 for predicting no change", "least_change_taken_as_resolved": "0.95 eV"}, "conduction offset": {"bar": "missed, with a mean error in a change of 0.70 eV, against a bar of 0.35 and 1.42 for predicting no change", "least_change_taken_as_resolved": "0.95 eV"}}}, "known_limit": "Our DFT code often warns that a k-mesh, which is shifted off Γ, lacks the crystal's symmetry. For 107 bulk crystals with that warning, the HSE06 gaps were within 0.1 eV of VASP's. Its effect on the slabs is untested.", "warnings": ["Nothing tests how far the two crystals would react in time, or whether this interface could be grown. Other faces, endings or oxygen contents can give very different values."], "caution": "Some of these results are doubtful; see the notes after them.", "substrate": {"formula": "LiF", "space_group": "Fm-3m", "lattice_lengths_A": [3.966, 3.966, 3.966], "face": "(100)", "cells_in_the_ending": 1, "outer_planes_before_relaxing": "LiF, LiF at 2.0 Å", "on_the_relaxed_bare_face": "each element's outermost atom lies at a depth of 0.0 Å for F and 0.1 Å for Li", "hse06_gap_eV": 11.85, "r2scan_rvv10_gap_without_spin_orbit_coupling_eV": 10.43, "spin_orbit_coupling_included": false, "bare_ionisation_energy_eV": 9.3, "bare_electron_affinity_eV": -2.55}, "film": {"formula": "GaN", "space_group": "F-43m", "lattice_lengths_A": [4.497, 4.497, 4.497], "face": "(100)", "cells_in_the_ending": 2, "outer_planes_before_relaxing": "Ga, N₂ at 1.1 Å, Ga₂ at 2.2 Å", "on_the_relaxed_bare_face": "each element's outermost atom lies at a depth of 0.0 Å for Ga and 0.6 Å for N", "note": "The lattice lengths are the unstrained crystal's, and the bare levels the strained film's.", "hse06_gap_eV": 3.0, "r2scan_rvv10_gap_without_spin_orbit_coupling_eV": 2.14, "spin_orbit_coupling_included": true, "bare_ionisation_energy_eV": 5.33, "bare_electron_affinity_eV": 2.33}, "fit": "4 cells of GaN(100) on 5 of LiF(100), with [01-1] along [01-3], in 39.3 Å² and 162 atoms; the film is strained by −1.4% and −1.4% in the plane and +1.5% along its normal", "values": {"valence_offset_eV": 5.49, "conduction_offset_eV": -3.36, "work_of_separation_J_per_m2": 1.08, "shortest_distance_across_A": 1.93, "interface_dipole_eV": 1.52, "alignment": "straddling (type I), with the lower conduction edge in GaN and the higher valence edge in GaN"}, "standard_errors": {}, "definitions": {"valence_offset_eV": "The film's valence edge less the substrate's.", "conduction_offset_eV": "The film's conduction edge less the substrate's.", "work_of_separation_J_per_m2": "The energy to part the interface into two relaxed slabs, with the film still strained.", "shortest_distance_across_A": "The shortest distance between an atom of the substrate and one of the film.", "interface_dipole_eV": "How far joining raises the film's levels against the substrate's, from where a common vacuum level puts them."}, "search": ["the learned potential PET-MAD, with D3's dispersion, relaxed 32 placings of 2 pairs of endings, and has a work of separation of 1.41 J/m² for this one", "LiF ends, before relaxing and in one cell of its face, in LiF, LiF at 2.0 Å", "GaN(100) is made neutral by a partly filled outer plane, and ends, before relaxing and in 2 cells of its face, in Ga, N₂ at 1.1 Å, Ga₂ at 2.2 Å"], "other_endings": ["in the same DFT with GaN ending in N, Ga₂ at 1.1 Å, N₂ at 2.2 Å, which ranks 0.59 J/m² behind: valence offset +3.72 eV, conduction offset −5.12 eV, dipole +3.48 eV and work of separation 0.79 J/m², with a bare ionisation energy of 9.06 eV for GaN and Ga–F nearest across (its joined cell's furthest atom, of F, moved 1.51 Å; less sure, for states deep in a bare slab's gap, a rearranged joined cell and the start of a reaction or of mixing)"], "bonding": "shortest distance across 1.93 Å (N–Li, the film's atom first); contacts within 1.17 times their covalent radii and 0.7 Å of both atoms' shortest: N–Li 10.2 per nm² at 1.93–2.02 Å, Ga–F 7.6 per nm² at 1.94–1.95 Å", "structure": {"cell_A": [[2.805, 5.609, 0.0], [-5.609, 2.805, 0.0], [0.0, 0.0, 51.2]], "symbols": "Li F Li F Li F Li F Li F Li F Li F Li F Li F Li F Li F Li F Li F Li F Li F Li F Li F Li F Li F Li F Li F Li F Li F Li F Li F Li F Li F Li F Li F Li F Li F Li F Li F Li F Li F Li F Li F Li F Li F Li F Li F Li F Li F Li F Li F Ga N N Ga Ga N N Ga Ga N N Ga Ga N N Ga Ga N N Ga Ga N N Ga Ga N N Ga Ga N N Ga Ga N N Ga Ga N N Ga Ga N N Ga Ga N N Ga Ga N N Ga Ga N N Ga Ga N N Ga Ga N N Ga Ga N N Ga Ga N N Ga", "substrate_atoms": 90, "positions_from_the_learned_potential_A": [[-2.8, 2.8, 6.7], [-1.4, 4.21, 6.61], [-1.4, 4.21, 8.63], [-2.8, 2.8, 8.64], [-2.8, 2.8, 10.63], [-1.4, 4.21, 10.63], [-1.4, 4.21, 12.61], [-2.8, 2.8, 12.61], [-2.8, 2.8, 14.6], [-1.4, 4.21, 14.6], [-1.4, 4.21, 16.58], [-2.8, 2.8, 16.58], [-2.82, 2.81, 18.54], [-1.42, 4.22, 18.59], [-1.32, 4.22, 20.5], [-2.74, 2.78, 20.65], [-2.95, 2.85, 22.44], [-1.83, 4.21, 23.29], [-2.8, 5.61, 6.7], [-1.4, 7.01, 6.61], [-1.4, 7.01, 8.63], [-2.8, 5.61, 8.64], [-2.8, 5.61, 10.63], [-1.4, 7.01, 10.63], [-1.4, 7.01, 12.61], [-2.8, 5.61, 12.61], [-2.8, 5.61, 14.6], [-1.4, 7.01, 14.6], [-1.4, 7.01, 16.58], [-2.8, 5.61, 16.58], [-2.81, 5.62, 18.53], [-1.41, 7.02, 18.62], [-1.36, 6.93, 20.59], [-2.79, 5.64, 20.7], [-2.96, 5.63, 22.59], [-1.42, 7.11, 22.79], [-2.8, 8.41, 6.7], [-4.2, 4.21, 6.61], [-4.2, 4.21, 8.63], [-5.61, 2.8, 8.64], [0.0, 0.0, 10.63], [-4.21, 4.21, 10.63], [-4.21, 4.21, 12.61], [0.0, 0.0, 12.61], [0.0, 0.0, 14.6], [-4.21, 4.21, 14.6], [-4.21, 4.21, 16.58], [0.0, 0.0, 16.58], [-2.79, 8.4, 18.54], [-4.2, 4.2, 18.63], [-4.26, 4.31, 20.59], [2.75, 5.59, 20.64], [-5.42, 2.91, 22.45], [-4.19, 4.21, 22.5], [0.0, 2.8, 6.7], [1.41, 4.21, 6.61], [1.41, 4.21, 8.63], [0.0, 2.8, 8.64], [-0.0, 2.8, 10.63], [1.4, 4.21, 10.63], [1.4, 4.21, 12.61], [-0.0, 2.8, 12.61], [-0.0, 2.8, 14.6], [1.4, 4.21, 14.6], [1.4, 4.21, 16.58], [-0.0, 2.8, 16.58], [-0.0, 2.8, 18.53], [1.41, 4.2, 18.58], [1.31, 4.21, 20.49], [-0.03, 2.82, 20.52], [0.34, 2.31, 24.35], [1.35, 3.96, 23.4], [0.0, 5.61, 6.7], [-1.4, 1.4, 6.61], [-1.4, 1.4, 8.63], [0.0, 5.61, 8.64], [-0.0, 5.61, 10.63], [-1.4, 1.4, 10.63], [-1.4, 1.4, 12.61], [-0.0, 5.61, 12.61], [-0.0, 5.61, 14.6], [-1.4, 1.4, 14.6], [-1.4, 1.4, 16.58], [-0.0, 5.61, 16.58], [-0.01, 5.62, 18.53], [-1.4, 1.4, 18.56], [-1.4, 1.39, 20.43], [0.02, 5.61, 20.54], [-1.13, 6.6, 24.59], [-0.91, 0.96, 23.58], [-0.4, 4.44, 44.59], [-3.86, 4.53, 44.01], [-1.15, 2.95, 44.01], [-1.1, 6.55, 42.85], [-2.5, 3.74, 42.85], [-3.2, 2.34, 41.71], [-1.81, 5.15, 41.71], [-4.61, 3.04, 40.57], [-1.8, 1.64, 40.57], [-3.91, 4.44, 39.44], [-1.1, 3.04, 39.44], [-1.1, 6.55, 38.3], [-2.5, 3.74, 38.3], [-3.21, 2.34, 37.16], [-1.8, 5.14, 37.16], [-0.4, 4.44, 36.02], [-3.21, 5.85, 36.02], [-3.91, 4.44, 34.87], [-1.1, 3.04, 34.87], [-1.1, 6.55, 33.73], [-2.5, 3.74, 33.73], [-3.21, 2.34, 32.59], [-1.8, 5.14, 32.59], [-4.61, 3.04, 31.45], [-1.8, 1.64, 31.45], [-3.91, 4.44, 30.33], [-1.11, 3.04, 30.32], [-1.1, 6.55, 29.17], [-2.51, 3.74, 29.17], [-3.21, 2.35, 28.04], [-1.81, 5.15, 28.05], [-0.38, 4.43, 26.95], [-3.2, 5.89, 26.88], [-3.91, 4.48, 25.72], [-0.97, 2.96, 25.82], [-2.36, 3.82, 25.07], [-4.61, 3.04, 44.59], [0.34, 5.93, 44.01], [-2.55, 7.16, 44.01], [0.3, 2.34, 42.85], [1.7, 5.14, 42.85], [1.0, 3.74, 41.71], [-0.4, 0.94, 41.71], [-0.4, 4.44, 40.57], [-3.21, 5.85, 40.57], [0.3, 5.85, 39.44], [-2.5, 7.25, 39.44], [0.3, 2.34, 38.3], [1.7, 5.14, 38.3], [1.0, 3.74, 37.16], [-0.4, 0.94, 37.16], [-4.61, 3.04, 36.02], [-1.8, 1.64, 36.02], [0.3, 5.85, 34.87], [-2.5, 7.25, 34.87], [0.3, 2.34, 33.73], [1.7, 5.14, 33.73], [1.0, 3.74, 32.59], [-0.4, 0.94, 32.59], [-0.4, 4.44, 31.45], [-3.21, 5.85, 31.45], [0.3, 5.85, 30.32], [-2.5, 7.25, 30.33], [0.3, 2.33, 29.18], [1.72, 5.15, 29.18], [1.02, 3.73, 28.08], [-0.39, 0.94, 28.06], [-4.61, 3.05, 26.86], [-1.81, 1.6, 26.91], [0.2, 5.85, 25.79], [-2.53, 7.29, 25.75], [1.61, 5.16, 24.85]], "relaxed_positions_A": [[-2.8, 2.8, 6.7], [-1.4, 4.21, 6.61], [-1.4, 4.21, 8.63], [-2.8, 2.8, 8.64], [-2.8, 2.8, 10.63], [-1.4, 4.21, 10.63], [-1.4, 4.21, 12.61], [-2.8, 2.8, 12.61], [-2.8, 2.8, 14.6], [-1.4, 4.21, 14.6], [-1.4, 4.21, 16.58], [-2.8, 2.8, 16.58], [-2.81, 2.81, 18.58], [-1.42, 4.21, 18.57], [-1.33, 4.21, 20.56], [-2.74, 2.77, 20.63], [-2.92, 2.84, 22.47], [-1.81, 4.2, 23.23], [-2.8, 5.61, 6.7], [-1.4, 7.01, 6.61], [-1.4, 7.01, 8.63], [-2.8, 5.61, 8.64], [-2.8, 5.61, 10.63], [-1.4, 7.01, 10.63], [-1.4, 7.01, 12.61], [-2.8, 5.61, 12.61], [-2.8, 5.61, 14.6], [-1.4, 7.01, 14.6], [-1.4, 7.01, 16.58], [-2.8, 5.61, 16.58], [-2.8, 5.62, 18.59], [-1.4, 7.02, 18.59], [-1.35, 6.93, 20.67], [-2.79, 5.63, 20.65], [-2.97, 5.6, 22.64], [-1.4, 7.08, 22.71], [-2.8, 8.41, 6.7], [-4.2, 4.21, 6.61], [-4.2, 4.21, 8.63], [-5.61, 2.8, 8.64], [0.0, 0.0, 10.63], [-4.21, 4.21, 10.63], [-4.21, 4.21, 12.61], [0.0, 0.0, 12.61], [0.0, 0.0, 14.6], [-4.21, 4.21, 14.6], [-4.21, 4.21, 16.58], [0.0, 0.0, 16.58], [-2.79, 8.39, 18.58], [-4.2, 4.2, 18.6], [-4.26, 4.29, 20.6], [2.75, 5.58, 20.62], [-5.44, 2.87, 22.49], [-4.2, 4.18, 22.45], [0.0, 2.8, 6.7], [1.41, 4.21, 6.61], [1.41, 4.21, 8.63], [0.0, 2.8, 8.64], [0.0, 2.8, 10.63], [1.4, 4.21, 10.63], [1.4, 4.21, 12.61], [0.0, 2.8, 12.61], [0.0, 2.8, 14.6], [1.4, 4.21, 14.6], [1.4, 4.21, 16.58], [0.0, 2.8, 16.58], [-0.0, 2.81, 18.56], [1.41, 4.2, 18.57], [1.31, 4.2, 20.57], [-0.03, 2.82, 20.5], [0.3, 2.31, 24.36], [1.4, 4.04, 23.26], [0.0, 5.61, 6.7], [-1.4, 1.4, 6.61], [-1.4, 1.4, 8.63], [0.0, 5.61, 8.64], [0.0, 5.61, 10.63], [-1.4, 1.4, 10.63], [-1.4, 1.4, 12.61], [0.0, 5.61, 12.61], [0.0, 5.61, 14.6], [-1.4, 1.4, 14.6], [-1.4, 1.4, 16.58], [0.0, 5.61, 16.58], [-0.01, 5.61, 18.57], [-1.4, 1.4, 18.55], [-1.39, 1.38, 20.47], [0.02, 5.6, 20.52], [-1.13, 6.62, 24.56], [-0.95, 1.02, 23.52], [-0.4, 4.45, 44.57], [-3.87, 4.54, 43.99], [-1.15, 2.97, 43.99], [-1.1, 6.56, 42.84], [-2.51, 3.76, 42.84], [-3.2, 2.35, 41.69], [-1.81, 5.16, 41.69], [-4.61, 3.05, 40.56], [-1.8, 1.65, 40.56], [-3.91, 4.46, 39.42], [-1.1, 3.05, 39.42], [-1.1, 6.56, 38.28], [-2.51, 3.76, 38.28], [-3.21, 2.35, 37.14], [-1.8, 5.16, 37.14], [-0.4, 4.46, 36.0], [-3.21, 5.86, 36.0], [-3.91, 4.46, 34.86], [-1.1, 3.05, 34.86], [-1.1, 6.56, 33.71], [-2.51, 3.76, 33.71], [-3.21, 2.35, 32.57], [-1.8, 5.16, 32.57], [-4.61, 3.05, 31.43], [-1.8, 1.65, 31.43], [-3.91, 4.45, 30.3], [-1.11, 3.06, 30.29], [-1.11, 6.57, 29.15], [-2.52, 3.76, 29.15], [-3.22, 2.36, 28.0], [-1.82, 5.17, 28.01], [-0.38, 4.45, 26.94], [-3.2, 5.91, 26.85], [-3.91, 4.5, 25.66], [-0.96, 2.97, 25.79], [-2.35, 3.83, 25.07], [-4.61, 3.05, 44.57], [0.34, 5.94, 43.99], [-2.55, 7.17, 43.99], [0.3, 2.35, 42.84], [1.7, 5.16, 42.84], [1.0, 3.75, 41.69], [-0.41, 0.95, 41.69], [-0.4, 4.46, 40.56], [-3.21, 5.86, 40.56], [0.3, 5.86, 39.42], [-2.51, 7.26, 39.42], [0.3, 2.35, 38.28], [1.7, 5.16, 38.28], [1.0, 3.76, 37.14], [-0.4, 0.95, 37.14], [-4.61, 3.05, 36.0], [-1.8, 1.65, 36.0], [0.3, 5.86, 34.86], [-2.51, 7.26, 34.86], [0.3, 2.35, 33.71], [1.7, 5.16, 33.71], [1.0, 3.76, 32.57], [-0.4, 0.95, 32.57], [-0.4, 4.46, 31.43], [-3.21, 5.86, 31.43], [0.3, 5.86, 30.29], [-2.5, 7.26, 30.3], [0.3, 2.35, 29.16], [1.72, 5.16, 29.17], [1.02, 3.75, 28.04], [-0.39, 0.95, 28.02], [-4.62, 3.07, 26.84], [-1.82, 1.61, 26.89], [0.18, 5.86, 25.75], [-2.53, 7.31, 25.68], [1.59, 5.19, 24.81]], "largest_force_eV_per_A": 0.062}, "notes_on_the_results": {"warnings": ["GaN's bare levels, and so the dipole, are those of its partly filled plane, and may be far from a real surface's. So may the line-up, where the crystals hardly bond.", "The joined cell has rearranged, moving an atom of Li in LiF by 2.5 Å, and another search could end elsewhere.", "The crystals have begun to react or mix, and the values include that. These atoms have lost at least half of their shortest bonds to their own crystal, and are bonded to the other: 2 F of LiF (from Li to Ga) and 1 Li of LiF (from F to N)."]}, "run_times": ["structure search with the learned potential PET-MAD and D3 (162 atoms): 429 s on 16 vCPUs (AMD EPYC).", "r²SCAN+rVV10 potentials and edges of a bulk crystal in our DFT code, 2 runs (2 atoms): 4 to 6 s each on 16 vCPUs (AMD EPYC).", "HSE06 band edges of a bulk crystal in our DFT code, 2 runs (2 atoms): 4 s each on 16 vCPUs (AMD EPYC).", "r²SCAN+rVV10 relaxation of a slab in our DFT code, 2 runs (162 atoms): 1,121 to 2,579 s each on 16 vCPUs (AMD EPYC).", "r²SCAN+rVV10 single point of a slab in our DFT code, 5 runs (72 to 162 atoms): 33 to 157 s each on 16 vCPUs (AMD EPYC, Intel Xeon).", "r²SCAN+rVV10 relaxation of a slab in our DFT code, 3 runs (72 to 90 atoms): 63 to 186 s each on 16 vCPUs (AMD EPYC)."]}